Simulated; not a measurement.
{"series": "Thermal ALD on NiAl(100) from Ni(tmeda)Cl2", "what_changes": "the co-reactant", "about": "These values are gathered from the members' own records, and the series may have further members that aren't given here. A pair of members is compared in the methods that have both. The methods disagree on it if two put it in opposite orders, each by more than any stated margin, and it's otherwise too close to tell if one is within that margin. Signs are counted likewise. A percentage is null where the mean size is within the margin. Agreement between methods doesn't show that they're right.", "quantities": [{"quantity": "the width of the film's window of self-limited growth up to 400 °C, in K (25 for each temperature in it)", "methods_and_checks": ["Our own mean-field simulations of thermal ALD on one face of the film, every 25 °C from 50 to 650 °C, with rate constants from plane-wave DFT: rev-vdW-DF2's structures and vibrations, and each functional's single points. Doses are 10 Pa of the precursor for 2 s and 100 Pa of each co-reactant for 10 s. optB88-vdW is close kin to rev-vdW-DF2, and RPBE has no dispersion, which can give a molecule a false barrier to landing. The model has only the film's own surface and buries free carbon only where a quantity says so, so it can miss the decomposition that ends a real window. It assumes that by-products never return, so that an uphill cycle can run, that a dose of Si or B limits itself, and that just one layer of a compound film can react in a cycle, and mixes freely. It also assumes that H and a co-reactant's own species don't crowd the precursor's, though in DFT's layers they do. Many windows rest on that, so a note gives rev-vdW-DF2's value with shared crowding where it differs. Each cycle has its own list of steps, whose choice can change a carbon-bearing precursor's growth hundreds of times, and decide whether there is any. A full layer can jam, since a step's products need their whole size in it, which can give a false lack of growth. Growth can be very sensitive to those sizes: making one residue 7% smaller cut one cycle's a hundredfold, and giving fragments that differ only in H their own sizes, in place of one, moved some onsets by over 200 K, in several functionals alike. Growth counts as the film's where it's near its composition, the precursor doesn't go on depositing with its residues, and no one foreign solid stays favoured, with over one atom a nm² of its foreign elements on the face, through all the doses (in unlimited growth, the precursor's) of the last cycle, or of most of the last ones where they swing. One usually is after some dose, so a real film may be impure. Growth doesn't count as self-limited where a longer dose of the precursor, or of a co-reactant with Al or Zn, was found to raise the deposit steeply, to several layers. All four functionals put every checked deposition from a halide, a carbonyl or RuO4 too far uphill, by about half of its enthalpy's mean size, so a lack of growth, or etching, may be false even where they agree. This model missed our pass mark against published processes (70% of each outcome right, and temperatures within 50 K, better than guessing their median and 75% in order). So did an earlier version, whose cases guided its changes. It ran at its own doses, on flat faces, and is fitted to no case, but wasn't built blind to any. Growth counted, self-limited or not, at any temperature that the paper tried, unless one foreign solid stayed favoured. The figures are rev-vdW-DF2's. Its new cases are too few for a pass. Of 6 processes that grew the metal, it grew it in 3, but all of those are just old cases with one more dose. In 6 that grew an oxide or a nitride, it grew no metal, but nothing else either. For 7 precursors, its temperatures of decomposition were a mean 219 K from the published ones (42% of the absolute temperature; +162 K with its sign), or 120 K (23%; +40 K) if their carbon can become graphite, against 85 K for guessing their median. Many of the published ones are only upper bounds, and one is disputed. On the old cases, which are no test of the changes, it grew the metal in 19 of the 24 that did (RPBE in 4, and rev-vdW-DF2 in 2 if every adsorbate crowds every other), and wrongly in 3 of the 11 that didn't. It was off by 78 K (16%; +58 K) in 18 lowest reported temperatures of growth, against 47 K for guessing, and by 267 K (50%; +255 K) in 8 of decomposition, or 126 K (24%; +37 K) with graphite, against 86 K. Temperatures outside 50 to 650 °C count as those ends, and without graphite 9 of the 15 precursors didn't decompose below 650 °C. Most of the processes that grew the metal burn the ligands of Ru, Rh or Ir, and none confirms the model's growth from a chloride, or of a silicide or an aluminide. The model also missed our pass mark on published processes for Co, Cu, Ni, Pt, W and four nitrides, with no silicide or aluminide among them. They were listed beforehand, but the model was then changed after runs on closely related cycles, and a few weren't calculated. In rev-vdW-DF2 it grew the metal in 13 of 15 that did (7 if every adsorbate crowds every other, and 4 in RPBE), though two of those were only a Cu precursor's own decomposition. The count stayed at 13 until more of nitrogen's steps were added, which made it 14, but that came after these results had been seen, so the gain is no test. It grew the metal in just 2 of 12 more that had been set aside as poorer tests. It grew a conducting nitride in 2 of 10 that did, and only from 450 °C. Of 28 that gave an oxide, another nitride or nothing, it wrongly grew the conductor in 11 (4 with that crowding), and nothing in 14. With O₂ or O₃ as the only co-reactant, all 12 processes of Co, Cu, Ni and W really gave oxides, but it gave the metal in 7. It was off by a mean 122 K (23% of the absolute temperature; +89 K with its sign) in 11 lowest reported temperatures of growth, most of all on the nitrides, against 79 K for guessing their median. In 11 temperatures of decomposition, many only bounds and none on Cu or Ni, it was off by 264 K (51%; +264 K), or 135 K (26%; +84 K) with graphite, against 66 K. Those figures count as 650 °C the 2 that didn't grow below that, and the 7 that didn't decompose (1 with graphite)."], "members": [{"member": "Al(C2H5)3", "note": "Any metal from the precursor by itself grows at this compound face's rates, though it would soon cover the face, so such growth may be false. As the precursor lands, a ligand already lets go of much of its hold on the metal, so its binding includes that, and its first barriers aren't those of the whole molecule. Whether a search finds such a form is partly chance, and can make similar precursors' binding differ by over 2 eV. The precursor's carbon has no sink in the model's main runs, so any that stays shuts the face, and limits the growth by assumption. A lack of deposition by the precursor alone, or a window's upper end, is therefore no sign that it's stable. In the other limit, if its carbon can also become graphite with no barrier, which may be too easy, the precursor alone first goes on depositing at 350 °C in rev-vdW-DF2. Only bare C atoms and chains become graphite, so any other fragments can jam the face, and delay that by over 100 K. Each functional takes free Ni(tmeda)Cl2 at its own lowest spin, with 0 unpaired electrons in rev-vdW-DF2, but 2 in r²SCAN+rVV10 and 2 in RPBE. On the face they all began from rev-vdW-DF2's spin, so one that favours another may bind it too weakly, by up to several tenths of an eV. Growth counts as self-limited at 200 °C in RPBE, but may not be saturated, since at up to 100 K less the deposit rises steeply with a longer dose. In rev-vdW-DF2 at 300 to 400 °C a dose converts or removes nearly all of the main solid in the one layer within reach, so with a deeper reach it might go on. Near or below the simulated amounts of C*, DFT's layers rebuild the face or react, so their saturation is unsure, and a real face may go on reacting.", "rev-vdW-DF2": 0.0, "r²SCAN+rVV10": 0.0, "optB88-vdW": 0.0, "RPBE": 25.0}, {"member": "Al(CH3)2Cl and then H2", "note": "Any metal from the precursor by itself grows at this compound face's rates, though it would soon cover the face, so such growth may be false. As the precursor lands, a ligand already lets go of much of its hold on the metal, so its binding includes that, and its first barriers aren't those of the whole molecule. Whether a search finds such a form is partly chance, and can make similar precursors' binding differ by over 2 eV. The precursor's carbon has no sink in the model's main runs, so any that stays shuts the face, and limits the growth by assumption. A lack of deposition by the precursor alone, or a window's upper end, is therefore no sign that it's stable. In the other limit, if its carbon can also become graphite with no barrier, which may be too easy, the precursor alone first goes on depositing at 350 °C in rev-vdW-DF2. Only bare C atoms and chains become graphite, so any other fragments can jam the face, and delay that by over 100 K. Each functional takes free Ni(tmeda)Cl2 at its own lowest spin, with 0 unpaired electrons in rev-vdW-DF2, but 2 in r²SCAN+rVV10 and 2 in RPBE. On the face they all began from rev-vdW-DF2's spin, so one that favours another may bind it too weakly, by up to several tenths of an eV. Near or below the simulated amounts of C*, DFT's layers rebuild the face or react, so their saturation is unsure, and a real face may go on reacting.", "rev-vdW-DF2": 0.0, "r²SCAN+rVV10": 0.0, "optB88-vdW": 0.0, "RPBE": 0.0}, {"member": "Al(CH3)3", "note": "Any metal from the precursor by itself grows at this compound face's rates, though it would soon cover the face, so such growth may be false. As the precursor lands, a ligand already lets go of much of its hold on the metal, so its binding includes that, and its first barriers aren't those of the whole molecule. Whether a search finds such a form is partly chance, and can make similar precursors' binding differ by over 2 eV. The precursor's carbon has no sink in the model's main runs, so any that stays shuts the face, and limits the growth by assumption. A lack of deposition by the precursor alone, or a window's upper end, is therefore no sign that it's stable. In the other limit, if its carbon can also become graphite with no barrier, which may be too easy, the precursor alone first goes on depositing at 350 °C in rev-vdW-DF2. Only bare C atoms and chains become graphite, so any other fragments can jam the face, and delay that by over 100 K. Each functional takes free Ni(tmeda)Cl2 at its own lowest spin, with 0 unpaired electrons in rev-vdW-DF2, but 2 in r²SCAN+rVV10 and 2 in RPBE. On the face they all began from rev-vdW-DF2's spin, so one that favours another may bind it too weakly, by up to several tenths of an eV. Near or below the simulated amounts of C*, DFT's layers rebuild the face or react, so their saturation is unsure, and a real face may go on reacting.", "rev-vdW-DF2": 0.0, "r²SCAN+rVV10": 0.0, "optB88-vdW": 0.0, "RPBE": 0.0}, {"member": "Al(CH3)3 and then H2", "note": "Any metal from the precursor by itself grows at this compound face's rates, though it would soon cover the face, so such growth may be false. As the precursor lands, a ligand already lets go of much of its hold on the metal, so its binding includes that, and its first barriers aren't those of the whole molecule. Whether a search finds such a form is partly chance, and can make similar precursors' binding differ by over 2 eV. The precursor's carbon has no sink in the model's main runs, so any that stays shuts the face, and limits the growth by assumption. A lack of deposition by the precursor alone, or a window's upper end, is therefore no sign that it's stable. In the other limit, if its carbon can also become graphite with no barrier, which may be too easy, the precursor alone first goes on depositing at 350 °C in rev-vdW-DF2. Only bare C atoms and chains become graphite, so any other fragments can jam the face, and delay that by over 100 K. Each functional takes free Ni(tmeda)Cl2 at its own lowest spin, with 0 unpaired electrons in rev-vdW-DF2, but 2 in r²SCAN+rVV10 and 2 in RPBE. On the face they all began from rev-vdW-DF2's spin, so one that favours another may bind it too weakly, by up to several tenths of an eV. At 400 °C in rev-vdW-DF2 the cycles don't settle, but swing, and their mean is given. Such swings need the model's uniform layer, and may not be real. In rev-vdW-DF2 at 400 °C a dose converts or removes nearly all of the main solid in the one layer within reach, so with a deeper reach it might go on. Near or below the simulated amounts of C*, DFT's layers rebuild the face or react, so their saturation is unsure, and a real face may go on reacting.", "rev-vdW-DF2": 0.0, "r²SCAN+rVV10": 0.0, "optB88-vdW": 0.0, "RPBE": 0.0}, {"member": "Al(CH3CH(CH2)CH3)3", "note": "Any metal from the precursor by itself grows at this compound face's rates, though it would soon cover the face, so such growth may be false. As the precursor lands, a ligand already lets go of much of its hold on the metal, so its binding includes that, and its first barriers aren't those of the whole molecule. Whether a search finds such a form is partly chance, and can make similar precursors' binding differ by over 2 eV. The precursor's carbon has no sink in the model's main runs, so any that stays shuts the face, and limits the growth by assumption. A lack of deposition by the precursor alone, or a window's upper end, is therefore no sign that it's stable. In the other limit, if its carbon can also become graphite with no barrier, which may be too easy, the precursor alone first goes on depositing at 350 °C in rev-vdW-DF2. Only bare C atoms and chains become graphite, so any other fragments can jam the face, and delay that by over 100 K. Each functional takes free Ni(tmeda)Cl2 at its own lowest spin, with 0 unpaired electrons in rev-vdW-DF2, but 2 in r²SCAN+rVV10 and 2 in RPBE. On the face they all began from rev-vdW-DF2's spin, so one that favours another may bind it too weakly, by up to several tenths of an eV. At 375 °C in rev-vdW-DF2; 400 °C in r²SCAN+rVV10; 400 °C in optB88-vdW the cycles don't settle, but swing, and their mean is given. Such swings need the model's uniform layer, and may not be real. In rev-vdW-DF2 at 400 °C a dose converts or removes nearly all of the main solid in the one layer within reach, so with a deeper reach it might go on. Near or below the simulated amounts of C*, DFT's layers rebuild the face or react, so their saturation is unsure, and a real face may go on reacting.", "rev-vdW-DF2": 0.0, "r²SCAN+rVV10": 0.0, "optB88-vdW": 0.0, "RPBE": 0.0}, {"member": "Al(N(CH3)2)3 and then H2", "note": "Any metal from the precursor by itself grows at this compound face's rates, though it would soon cover the face, so such growth may be false. As the precursor lands, a ligand already lets go of much of its hold on the metal, so its binding includes that, and its first barriers aren't those of the whole molecule. Whether a search finds such a form is partly chance, and can make similar precursors' binding differ by over 2 eV. The precursor's carbon has no sink in the model's main runs, so any that stays shuts the face, and limits the growth by assumption. A lack of deposition by the precursor alone, or a window's upper end, is therefore no sign that it's stable. In the other limit, if its carbon can also become graphite with no barrier, which may be too easy, the precursor alone first goes on depositing at 350 °C in rev-vdW-DF2. Only bare C atoms and chains become graphite, so any other fragments can jam the face, and delay that by over 100 K. Each functional takes free Ni(tmeda)Cl2 at its own lowest spin, with 0 unpaired electrons in rev-vdW-DF2, but 2 in r²SCAN+rVV10 and 2 in RPBE. On the face they all began from rev-vdW-DF2's spin, so one that favours another may bind it too weakly, by up to several tenths of an eV. In rev-vdW-DF2 at 350 to 400 °C a dose converts or removes nearly all of the main solid in the one layer within reach, so with a deeper reach it might go on. Near or below the simulated amounts of C*, DFT's layers rebuild the face or react, so their saturation is unsure, and a real face may go on reacting.", "rev-vdW-DF2": 0.0, "r²SCAN+rVV10": 0.0, "optB88-vdW": 0.0, "RPBE": 0.0}, {"member": "AlCl3 and then H2", "note": "Any metal from the precursor by itself grows at this compound face's rates, though it would soon cover the face, so such growth may be false. As the precursor lands, a ligand already lets go of much of its hold on the metal, so its binding includes that, and its first barriers aren't those of the whole molecule. Whether a search finds such a form is partly chance, and can make similar precursors' binding differ by over 2 eV. The precursor's carbon has no sink in the model's main runs, so any that stays shuts the face, and limits the growth by assumption. A lack of deposition by the precursor alone, or a window's upper end, is therefore no sign that it's stable. In the other limit, if its carbon can also become graphite with no barrier, which may be too easy, the precursor alone first goes on depositing at 350 °C in rev-vdW-DF2. Only bare C atoms and chains become graphite, so any other fragments can jam the face, and delay that by over 100 K. Each functional takes free Ni(tmeda)Cl2 at its own lowest spin, with 0 unpaired electrons in rev-vdW-DF2, but 2 in r²SCAN+rVV10 and 2 in RPBE. On the face they all began from rev-vdW-DF2's spin, so one that favours another may bind it too weakly, by up to several tenths of an eV. In rev-vdW-DF2 at 325 to 400 °C a dose converts or removes nearly all of the main solid in the one layer within reach, so with a deeper reach it might go on. Near or below the simulated amounts of C*, DFT's layers rebuild the face or react, so their saturation is unsure, and a real face may go on reacting.", "rev-vdW-DF2": 0.0, "r²SCAN+rVV10": 0.0, "optB88-vdW": 0.0, "RPBE": 0.0}, {"member": "AlH(CH3)2", "note": "Any metal from the precursor by itself grows at this compound face's rates, though it would soon cover the face, so such growth may be false. As the precursor lands, a ligand already lets go of much of its hold on the metal, so its binding includes that, and its first barriers aren't those of the whole molecule. Whether a search finds such a form is partly chance, and can make similar precursors' binding differ by over 2 eV. The precursor's carbon has no sink in the model's main runs, so any that stays shuts the face, and limits the growth by assumption. A lack of deposition by the precursor alone, or a window's upper end, is therefore no sign that it's stable. In the other limit, if its carbon can also become graphite with no barrier, which may be too easy, the precursor alone first goes on depositing at 350 °C in rev-vdW-DF2. Only bare C atoms and chains become graphite, so any other fragments can jam the face, and delay that by over 100 K. Each functional takes free Ni(tmeda)Cl2 at its own lowest spin, with 0 unpaired electrons in rev-vdW-DF2, but 2 in r²SCAN+rVV10 and 2 in RPBE. On the face they all began from rev-vdW-DF2's spin, so one that favours another may bind it too weakly, by up to several tenths of an eV. Near or below the simulated amounts of C*, DFT's layers rebuild the face or react, so their saturation is unsure, and a real face may go on reacting.", "rev-vdW-DF2": 0.0, "r²SCAN+rVV10": 0.0, "optB88-vdW": 0.0, "RPBE": 0.0}, {"member": "AlH3(N(CH3)3)", "note": "Any metal from the precursor by itself grows at this compound face's rates, though it would soon cover the face, so such growth may be false. As the precursor lands, a ligand already lets go of much of its hold on the metal, so its binding includes that, and its first barriers aren't those of the whole molecule. Whether a search finds such a form is partly chance, and can make similar precursors' binding differ by over 2 eV. The precursor's carbon has no sink in the model's main runs, so any that stays shuts the face, and limits the growth by assumption. A lack of deposition by the precursor alone, or a window's upper end, is therefore no sign that it's stable. In the other limit, if its carbon can also become graphite with no barrier, which may be too easy, the precursor alone first goes on depositing at 350 °C in rev-vdW-DF2. Only bare C atoms and chains become graphite, so any other fragments can jam the face, and delay that by over 100 K. Each functional takes free Ni(tmeda)Cl2 at its own lowest spin, with 0 unpaired electrons in rev-vdW-DF2, but 2 in r²SCAN+rVV10 and 2 in RPBE. On the face they all began from rev-vdW-DF2's spin, so one that favours another may bind it too weakly, by up to several tenths of an eV. In rev-vdW-DF2 at 275 to 400 °C a dose converts or removes nearly all of the main solid in the one layer within reach, so with a deeper reach it might go on. Near or below the simulated amounts of C* and N*, DFT's layers rebuild the face or react, so their saturation is unsure, and a real face may go on reacting.", "rev-vdW-DF2": 0.0, "r²SCAN+rVV10": 0.0, "optB88-vdW": 0.0, "RPBE": 0.0}, {"member": "AlI3 and then H2", "note": "Any metal from the precursor by itself grows at this compound face's rates, though it would soon cover the face, so such growth may be false. As the precursor lands, a ligand already lets go of much of its hold on the metal, so its binding includes that, and its first barriers aren't those of the whole molecule. Whether a search finds such a form is partly chance, and can make similar precursors' binding differ by over 2 eV. The precursor's carbon has no sink in the model's main runs, so any that stays shuts the face, and limits the growth by assumption. A lack of deposition by the precursor alone, or a window's upper end, is therefore no sign that it's stable. In the other limit, if its carbon can also become graphite with no barrier, which may be too easy, the precursor alone first goes on depositing at 350 °C in rev-vdW-DF2. Only bare C atoms and chains become graphite, so any other fragments can jam the face, and delay that by over 100 K. Each functional takes free Ni(tmeda)Cl2 at its own lowest spin, with 0 unpaired electrons in rev-vdW-DF2, but 2 in r²SCAN+rVV10 and 2 in RPBE. On the face they all began from rev-vdW-DF2's spin, so one that favours another may bind it too weakly, by up to several tenths of an eV. Near or below the simulated amounts of C*, DFT's layers rebuild the face or react, so their saturation is unsure, and a real face may go on reacting.", "rev-vdW-DF2": 0.0, "r²SCAN+rVV10": 0.0, "optB88-vdW": 0.0, "RPBE": 0.0}], "agreement": {"margin": 25.0, "all methods but RPBE": {"on_each_member's_sign": {"agree": 0, "disagree": 0, "too_close_to_tell": 10}, "on_each_pair's_order": {"agree": 0, "disagree": 0, "too_close_to_tell": 45}}, "all methods": {"on_each_member's_sign": {"agree": 0, "disagree": 0, "too_close_to_tell": 10}, "on_each_pair's_order": {"agree": 0, "disagree": 0, "too_close_to_tell": 45}}, "r²SCAN+rVV10 against rev-vdW-DF2": {"on_each_member's_sign": {"agree": 0, "disagree": 0, "too_close_to_tell": 10}, "on_each_pair's_order": {"agree": 0, "disagree": 0, "too_close_to_tell": 45}, "mean_difference": 0.0, "mean_absolute_difference_as_percent_of_the_mean_size": null, "mean_absolute_difference_in_changes_between_members_as_percent_of_their_mean_size": null}, "optB88-vdW against rev-vdW-DF2": {"on_each_member's_sign": {"agree": 0, "disagree": 0, "too_close_to_tell": 10}, "on_each_pair's_order": {"agree": 0, "disagree": 0, "too_close_to_tell": 45}, "mean_difference": 0.0, "mean_absolute_difference_as_percent_of_the_mean_size": null, "mean_absolute_difference_in_changes_between_members_as_percent_of_their_mean_size": null}, "RPBE against rev-vdW-DF2": {"on_each_member's_sign": {"agree": 0, "disagree": 0, "too_close_to_tell": 10}, "on_each_pair's_order": {"agree": 0, "disagree": 0, "too_close_to_tell": 45}, "mean_difference": 2.5, "mean_absolute_difference_as_percent_of_the_mean_size": null, "mean_absolute_difference_in_changes_between_members_as_percent_of_their_mean_size": null}}}]}